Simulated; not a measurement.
{"formula": "Y4Mg7Ge6", "space_group": "C2/m", "property": "Bader charges", "method": {"name": "r²SCAN, with Bader's analysis of the density", "program": "our DFT code", "known_error": "In our tests on over 100 crystals, our DFT code's and VASP's mean charges of an element differed by 0.01 e in the median, and by about 0.3 e at most, in perchlorates, where our DFT code's match a calculation with all the electrons."}, "notes": ["Sites are numbered by element in the order of the structure's list, and are given only where an element's atoms differ by 0.05 e or more.", "A Bader charge is not an oxidation state: in a salt it's usually smaller, and in an alloy it also counts how the atoms share the space.", "Our own script averages the atoms' charges, and gives any maximum of the density on a bond between two like atoms of a non-metal or metalloid to those atoms.", "Electrons between the atoms, as in an electride, count as an atom's unless the density has a maximum there."], "caution": "The crystal's structure or ground state is in some doubt; see the notes after the results.", "structure": {"cell": {"a": 16.334, "b": 4.337, "c": 12.309, "beta": 122.06}, "sites": [["Y", "4i", 0.1314, 0, 0.3395], ["Y", "4i", 0.2326, 0, 0.1126], ["Mg", "2a", 0, 0, 0], ["Mg", "4i", 0.19, 0, 0.6517], ["Mg", "4i", 0.4365, 0, 0.1014], ["Mg", "4i", 0.4585, 0, 0.3598], ["Ge", "4i", 0.112, 0, 0.8149], ["Ge", "4i", 0.3515, 0, 0.482], ["Ge", "4i", 0.3774, 0, 0.8443]], "relaxed_in": "r²SCAN", "starting_structure": "a guess, made by putting other elements into another crystal's structure, and relaxing or resizing it with learned potentials"}, "values": {"mean_charges_e": {"Y": 1.59, "Mg": 1.5, "Ge": -2.81}, "charges_of_unlike_sites_e": {"Y1": 1.69, "Y2": 1.49, "Mg1": 1.45, "Mg2": 1.52, "Mg3": 1.49, "Mg4": 1.5, "Ge1": -2.93, "Ge2": -2.68, "Ge3": -2.82}, "mean_basin_volumes_Å3": {"Y": 17.6, "Mg": 7.1, "Ge": 41.6}}, "ground_state": {"method": "r²SCAN", "program": "our DFT code", "energy_above_hull_meV_per_atom": 32, "magnetic_order": "ferromagnetic", "kind_of_order_is_decided_in_this_method": false}, "notes_on_the_results": {"notes": ["The remaining notes are on the crystal's structure and ground state.", "The magnetic order is undecided, since the lowest states are too close to rank with confidence. DFT often gives a metal weak moments that the real one lacks, so this one's may not be real."]}, "run_times": {"this_property": ["Our DFT code, r²SCAN single point with Bader charges (17 atoms, 240 k-points, spin-polarised): 1.7 min on 16 vCPUs (Intel Xeon)."]}}